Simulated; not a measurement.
{"property": "energy of slip along a plane", "host": "CoSn", "host_structure": "CoSn-type", "slip": "slip by 1/3[2 -1 -1 0] on (0 1 -1 0)", "series": ["The slip by 1/3[2 -1 -1 0] on (0 1 -1 0) in CoSn-type crystals", "Slip in CoSn-type CoSn"], "definition": "It's the generalised stacking-fault energy: the excess over the perfect crystal, for each unit of area, as the crystal above a plane slips on that below. Its highest value is the unstable fault energy, and isn't a dislocation's Peierls barrier. On the straight path the atoms and the cell relax only along the normal. Its second half mirrors its first. No atom relaxes along the vector, and the plane keeps its smallest cell, so a lower route may exist. This slip was chosen for its wide gap and short vector, and needn't be one that the crystal uses. Where the plane has unlike gaps between its layers of atoms, the curve is for one of them, which the structure shows.", "method": "r²SCAN, with plane waves and PAW, in a leaning periodic cell of 30 atoms with no vacuum, and one slip plane in its 23 Å. The learned potential PET-MAD mapped 187 shifts, up to 1.8 Å to either side of the straight path, in each of 2 gaps between atomic planes, and chose the gap. It found no route over 4% lower, and r²SCAN's top fell by under 2% when it was shaken and freed sideways. The plane waves faded out smoothly about a cutoff of 510 eV, with Gaussian smearing of 0.2 eV, and energies are taken to zero width. It was relaxed on 8×6×1 k-points, and its energy is on 13×11×2. The DFT code's search for lower electronic states ran on each final structure, and included magnetic ones. PBEsol, RPBE and LDA repeated the highest points as single points on r²SCAN's structures, at 390, 390 and 390 eV. The structures were scaled by 0.996 for PBEsol, 1.019 for RPBE and 0.986 for LDA, which brings the pure host to that functional's own volume. There is no spin–orbit coupling, and no vibration or temperature. Neighbours are listed out to 3.15 Å, or to 1.22 times the nearest one's distance if that is more.", "known_errors": "The energy of slip hasn't been checked against measurements. Cells half as long again moved six curves' tops by 0.3% on average. A search on a wider grid, with about four times the points, found no lower unbroken path for any of 20 curves drawn at random.", "doubts": ["Some of these results are doubtful; see the notes after them."], "geometry_r2SCAN": {"vector_in_the_printed_cells_ang": [0.0, -5.239, 0.0], "its_length_ang": 5.239, "gap_between_the_atomic_planes_ang": 1.512}, "straight_path": {"highest_energy_mJ_per_m2": {"r2SCAN": 1418, "PBEsol": 1392, "RPBE": 1213, "LDA": 1454}, "agreement": "The methods agree on the sign. They span 241, or 18% of their mean size.", "its_share_of_the_vector": 0.48, "steepest_slope_r2SCAN_GPa": 13.07, "curve_r2SCAN": {"share_of_the_vector": [0.062, 0.125, 0.188, 0.25, 0.312, 0.375, 0.438, 0.48, 0.5], "energy_mJ_per_m2": [123, 438, 850, 1168, 1319, 1385, 1414, 1418, 1418], "restoring_stress_GPa": [6.98, 11.52, 11.74, 7.02, 3.28, 1.54, 0.38, 0.03, 0.0], "expansion_along_the_normal_ang": [0.03, 0.08, 0.13, 0.16, 0.15, 0.11, 0.06, 0.03, 0.03], "shortest_distance_across_the_plane_ang": ["Sn–Co 2.50", "Co–Co 2.46", "Co–Co 2.43", "Co–Co 2.40", "Co–Co 2.37", "Co–Co 2.38", "Co–Co 2.43", "Co–Co 2.49", "Co–Co 2.54"]}, "at_the_highest_point_r2SCAN": {"on_the_coarser_mesh_mJ_per_m2": 1415, "nearest_inequivalent_atoms": [{"element": "Sn", "height_ang": -2.15, "neighbours_ang": "2 Co at 2.573, 4 Co at 2.650, 2 Sn at 3.110", "bader_charge_e": 0.33}, {"element": "Sn", "height_ang": -0.97, "neighbours_ang": "2 Co at 2.509, 2 Co at 2.638, 1 Co at 2.758, 2 Sn at 2.851, 1 Co at 2.868", "bader_charge_e": 0.27}, {"element": "Co", "height_ang": -0.66, "neighbours_ang": "1 Co at 2.495, 2 Sn at 2.573, 1 Co at 2.591, 2 Sn at 2.638, 2 Co at 2.778", "bader_charge_e": -0.16}, {"element": "Sn", "height_ang": 0.97, "neighbours_ang": "4 Co at 2.532, 2 Sn at 2.851, 2 Sn at 2.897", "bader_charge_e": 0.18}, {"element": "Co", "height_ang": 1.52, "neighbours_ang": "2 Sn at 2.531, 2 Sn at 2.565, 2 Co at 2.592, 2 Co at 2.620, 1 Sn at 2.646, 1 Sn at 2.758", "bader_charge_e": -0.34}, {"element": "Co", "height_ang": 1.53, "neighbours_ang": "1 Co at 2.495, 2 Sn at 2.534, 2 Sn at 2.561, 1 Co at 2.581, 2 Co at 2.620, 1 Sn at 2.633, 1 Sn at 2.868", "bader_charge_e": -0.34}], "cell_ang": [[4.19, 0.0, 0.0], [0.0, 5.239, 0.0], [0.0, 0.105, 22.719]], "atoms_ang": ["Sn 2.095 2.620 0.725", "Co 0.000 1.310 1.482", "Co 0.000 3.929 1.482", "Sn 2.095 5.239 2.237", "Co 0.000 5.239 3.752", "Sn 0.000 2.620 3.739", "Sn 2.095 5.239 5.267", "Co 0.000 3.929 5.984", "Co 0.000 1.310 5.989", "Sn 2.095 2.620 6.943", "Co 0.000 2.620 8.436", "Sn 0.000 5.239 8.126", "Sn 2.095 0.105 10.056", "Co 0.000 4.034 10.606", "Co 0.000 1.415 10.620", "Sn 2.095 2.724 11.294", "Co 0.000 2.724 12.844", "Sn 0.000 0.105 12.905", "Sn 2.095 2.724 14.357", "Co 0.000 1.415 15.129", "Co 0.000 4.034 15.129", "Sn 2.095 0.105 15.887", "Co 0.000 0.105 17.391", "Sn 0.000 2.724 17.404", "Sn 2.095 0.105 18.910", "Co 0.000 4.034 19.664", "Co 0.000 1.415 19.664", "Sn 2.095 2.724 20.420", "Co 0.000 2.724 21.932", "Sn 0.000 0.105 21.932"]}}, "perfect_crystal_r2SCAN": {"space_group": "P6/mmm (191)", "unstrained_cell_to_which_the_indices_refer": {"a_ang": 5.239, "b_ang": 5.239, "c_ang": 4.19, "alpha": 90.0, "beta": 90.0, "gamma": 120.0}, "bulk_modulus_at_fixed_shape_and_sites_GPa": 143, "atoms": [{"element": "Sn", "neighbours_ang": "6 Co at 2.584, 3 Sn at 3.025", "bader_charge_e": 0.3}, {"element": "Co", "neighbours_ang": "4 Sn at 2.584, 4 Co at 2.620, 2 Sn at 2.620", "bader_charge_e": -0.34}, {"element": "Sn", "neighbours_ang": "6 Co at 2.620", "bader_charge_e": 0.41}]}, "notes_on_the_results": {"doubts": ["In r²SCAN the DFT code warned of unfinished_magnetic_search.", "For 9 of the structures r²SCAN's search found a state with moments on most atoms of an element, of up to 1.5 μB, and up to 13.5 meV an atom lower. The host isn't a magnet, so that was taken as the functional's error, and the state without spin is given."]}, "run_times": ["r²SCAN relaxation of the perfect crystal, in the DFT code (6 atoms): 287 s on 8 vCPUs (AMD EPYC).", "a search of paths of slip on the learned potential PET-MAD (18 atoms): 119 s on 16 vCPUs (AMD EPYC).", "r²SCAN single points of the perfect crystal, in the DFT code (30 atoms): 5,315 s on 8 vCPUs (AMD EPYC).", "r²SCAN relaxations and single points along a slip, in the DFT code, 10 runs (30 atoms): 3,080 to 16,039 s each on 16 vCPUs (AMD EPYC, AMD EPYC 9755, Intel Xeon, Intel Xeon 6975P-C).", "PBEsol search for the perfect crystal's volume, in the DFT code (6 atoms): 16 s on 8 vCPUs (AMD EPYC).", "PBEsol single points on r²SCAN's structures, in the DFT code (30 atoms): 483 s on 16 vCPUs (Intel Xeon Platinum 8488C).", "RPBE search for the perfect crystal's volume, in the DFT code (6 atoms): 21 s on 8 vCPUs (AMD EPYC).", "RPBE single points on r²SCAN's structures, in the DFT code (30 atoms): 751 s on 16 vCPUs (Intel Xeon 6975P-C).", "LDA search for the perfect crystal's volume, in the DFT code (6 atoms): 15 s on 8 vCPUs (AMD EPYC).", "LDA single points on r²SCAN's structures, in the DFT code (30 atoms): 287 s on 16 vCPUs (Intel Xeon 6975P-C)."]}